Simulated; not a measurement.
{"formula": "Fr2SnI6", "space_group": "Fm-3m", "property": "band gap", "method": {"name": "HSE06, without phonons or spin–orbit coupling, but for the values that name the coupling", "program": "dft", "known_error": "In our tests on 31 oxides and halides of Zn, Cd, Ga, In, Ge, Sn or Sb, HSE06's gap was nearly always narrower than the measured one, by 0.55 eV on average."}, "notes": ["The change that spin–orbit coupling makes to the gap is from HSE06 made self-consistent with it.", "The remaining notes are on the crystal's structure and ground state.", "Nearly all the compounds of Fr from which the hull is built are copies of like elements' compounds, so a missing competing phase is likelier than usual."], "values": {"band_gap_eV": 0.83, "gap_type": "direct", "valence_top_at": "Γ", "conduction_bottom_at": "Γ", "least_direct_gap_eV": 0.83, "band_gap_with_spin_orbit_eV": 0.68, "least_direct_gap_with_spin_orbit_eV": 0.68}, "structure": {"cell": {"a": 11.686}, "sites": [["Fr", "8c", 0.25, 0.25, 0.25], ["Sn", "4a", 0, 0, 0], ["I", "24e", 0.2463, 0, 0]], "relaxed_in": "r²SCAN+rVV10", "starting_structure": "a guess, made by putting other elements into another crystal's structure, with its cell estimated from like compounds, by learned potentials and a fit to DFT's volumes"}, "ground_state": {"method": "r²SCAN+rVV10", "program": "dft", "energy_above_hull_meV_per_atom": 0, "band_gap_eV": 0.32, "band_gap_with_spin_orbit_eV": 0.23, "magnetic_order": "none"}, "notes_on_the_results": {"notes": ["The coupling changes the ground state's gap by at most a third, and on average narrows its direct gaps by under a third of the least one, so the bands are taken not to be inverted by it."]}, "run_times": {"this_property": ["HSE06 single point with band energies (9 atoms, 3×3×3 k-mesh, bands at 3 k-points): 20 s on 32 vCPUs (Intel Xeon).", "HSE06+SOC single point (9 atoms, 3×3×3 k-mesh): 3.5 min on 32 vCPUs (Intel Xeon).", "HSE06+SOC single point with band energies (9 atoms, 3×3×3 k-mesh, bands at 2 k-points): 8.7 min on 32 vCPUs (Intel Xeon).", "Together these used 6.7 vCPU-hours."]}}